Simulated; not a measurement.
{"series": "Cl adsorbed at steps", "what_changes": "the surface and its step", "about": "These values are gathered from the members' own records, and the series may have further members that aren't given here. A pair of members is compared in the methods that have both. The methods disagree on it if two put it in opposite orders, each by more than any stated margin, and it's otherwise too close to tell if one is within that margin. Signs are counted likewise. A percentage is null where the mean size is within the margin. Agreement between methods doesn't show that they're right.", "quantities": [{"quantity": "the binding to the step, in eV", "methods_and_checks": [{"for": ["the A step (close-packed, with a square microfacet) on Ag(111)", "the step along [011] on Cu(100)"], "about": "Single points in VASP on PBEsol's structures, each stretched to the method's own bulk lattice, at 0 K and with no reconstruction. The k-mesh is about 1.4 times as dense each way as our usual one. The method missed our check of whether guests gather at steps: r²SCAN+rVV10 matched 27 of 29 observations on our usual k-mesh, but so does always guessing steps. The cell's size is the largest numerical error that we found. In PBEsol tests of guests on Cu, Mo and Ru, terraces about 1.5 times as wide moved the binding by 0.01 to 0.12 eV, which is 5 to 40% of those over 0.1 eV."}, {"for": ["the A step (close-packed, with a square microfacet) on Cu(111)", "the A step (close-packed, with a square microfacet) on Ru(0001)", "the B step (close-packed, with a triangular microfacet) on Ag(111)", "the B step (close-packed, with a triangular microfacet) on Cu(111)", "the B step (close-packed, with a triangular microfacet) on Ir(111)", "the B step (close-packed, with a triangular microfacet) on Rh(111)", "the B step (close-packed, with a triangular microfacet) on Ru(0001)", "the step along [010] on TiN(100)", "the step along [1-11] on Mo(110)", "the step along [1-11] on NiAl(110)", "the step along [1-11] on RuAl(110)", "the step along [1-11] on W(110)"], "about": "Single points in VASP on PBEsol's structures, each stretched to the method's own bulk lattice, at 0 K and with no reconstruction. The method missed our check of whether guests gather at steps: r²SCAN+rVV10 matched 27 of 29 observations on our usual k-mesh, but so does always guessing steps. The cell's size is the largest numerical error that we found. In PBEsol tests of guests on Cu, Mo and Ru, terraces about 1.5 times as wide moved the binding by 0.01 to 0.12 eV, which is 5 to 40% of those over 0.1 eV."}, {"for": ["the B step (close-packed, with a triangular microfacet) on Al(111)"], "about": "Single points in VASP on PBEsol's structures, each stretched to the method's own bulk lattice, at 0 K and with no reconstruction. The k-mesh is about 1.7 times as dense each way as our usual one. The method missed our check of whether guests gather at steps: r²SCAN+rVV10 matched 27 of 29 observations on our usual k-mesh, but so does always guessing steps. The cell's size is the largest numerical error that we found. In PBEsol tests of guests on Cu, Mo and Ru, terraces about 1.5 times as wide moved the binding by 0.01 to 0.12 eV, which is 5 to 40% of those over 0.1 eV."}, {"for": ["the B step (close-packed, with a triangular microfacet) on fcc Co(111)"], "about": "Single points in VASP on PBEsol's structures, each stretched to the method's own bulk lattice, at 0 K and with no reconstruction. The method missed our check of whether guests gather at steps: r²SCAN+rVV10 matched 27 of 29 observations on our usual k-mesh, but so does always guessing steps. The cell's size is the largest numerical error that we found. In PBEsol tests of guests on Cu, Mo and Ru, terraces about 1.5 times as wide moved the binding by 0.01 to 0.12 eV, which is 5 to 40% of those over 0.1 eV. For cobalt, r²SCAN+rVV10 may be unreliable. Unlike PBEsol, RPBE and the LDA, it puts the fcc crystal below the hcp one in our runs, and its energies of steps on fcc Co(100) are 53 to 71% above PBEsol's."}], "members": [{"member": "the A step (close-packed, with a square microfacet) on Ag(111)", "r²SCAN+rVV10": 0.14, "PBEsol": 0.17, "RPBE": 0.21}, {"member": "the A step (close-packed, with a square microfacet) on Cu(111)", "r²SCAN+rVV10": 0.31, "PBEsol": 0.31, "RPBE": 0.38}, {"member": "the A step (close-packed, with a square microfacet) on Ru(0001)", "r²SCAN+rVV10": 0.28, "PBEsol": 0.25, "RPBE": 0.37}, {"member": "the B step (close-packed, with a triangular microfacet) on Ag(111)", "r²SCAN+rVV10": 0.15, "PBEsol": 0.18, "RPBE": 0.21}, {"member": "the B step (close-packed, with a triangular microfacet) on Al(111)", "r²SCAN+rVV10": 0.38, "PBEsol": 0.35, "RPBE": 0.35}, {"member": "the B step (close-packed, with a triangular microfacet) on Cu(111)", "r²SCAN+rVV10": 0.27, "PBEsol": 0.28, "RPBE": 0.35}, {"member": "the B step (close-packed, with a triangular microfacet) on Ir(111)", "r²SCAN+rVV10": 0.57, "PBEsol": 0.58, "RPBE": 0.65}, {"member": "the B step (close-packed, with a triangular microfacet) on Rh(111)", "note": "This metal is nearly magnetic, and spin wasn't tried, so r²SCAN+rVV10's values may not be of its lowest state.", "r²SCAN+rVV10": 0.18, "PBEsol": 0.19, "RPBE": 0.31}, {"member": "the B step (close-packed, with a triangular microfacet) on Ru(0001)", "note": "The single points leave forces of up to 0.40 eV/Å in RPBE, so relaxing further in that method would change the energy more than usual.", "r²SCAN+rVV10": 0.23, "PBEsol": 0.24, "RPBE": 0.24}, {"member": "the B step (close-packed, with a triangular microfacet) on fcc Co(111)", "r²SCAN+rVV10": 0.27, "PBEsol": 0.28, "RPBE": 0.37}, {"member": "the step along [010] on TiN(100)", "r²SCAN+rVV10": 0.92, "PBEsol": 0.91, "RPBE": 0.74}, {"member": "the step along [011] on Cu(100)", "r²SCAN+rVV10": 0.12, "PBEsol": 0.13, "RPBE": 0.28}, {"member": "the step along [1-11] on Mo(110)", "r²SCAN+rVV10": 0.38, "PBEsol": 0.3, "RPBE": 0.46}, {"member": "the step along [1-11] on NiAl(110)", "r²SCAN+rVV10": 0.68, "PBEsol": 0.63, "RPBE": 0.73}, {"member": "the step along [1-11] on RuAl(110)", "note": "In r²SCAN+rVV10, spin lowered most clean stepped slabs of this surface. It wasn't tried here, so that method's values may not be of its lowest state. ", "r²SCAN+rVV10": 0.3, "PBEsol": 0.23, "RPBE": 0.41}, {"member": "the step along [1-11] on W(110)", "r²SCAN+rVV10": 0.67, "PBEsol": 0.54, "RPBE": 0.71}], "agreement": {"margin": 0.05, "all methods": {"on_each_member's_sign": {"agree": 16, "disagree": 0}, "on_each_pair's_order": {"agree": 76, "disagree": 1, "too_close_to_tell": 43}}, "PBEsol against r²SCAN+rVV10": {"on_each_member's_sign": {"agree": 16, "disagree": 0}, "on_each_pair's_order": {"agree": 89, "disagree": 0, "too_close_to_tell": 31}, "mean_difference": -0.0175, "mean_absolute_difference_as_percent_of_the_mean_size": 8.9, "mean_absolute_difference_in_changes_between_members_as_percent_of_their_mean_size": 19.3}, "RPBE against r²SCAN+rVV10": {"on_each_member's_sign": {"agree": 16, "disagree": 0}, "on_each_pair's_order": {"agree": 85, "disagree": 1, "too_close_to_tell": 34}, "mean_difference": 0.0575, "mean_absolute_difference_as_percent_of_the_mean_size": 22.9, "mean_absolute_difference_in_changes_between_members_as_percent_of_their_mean_size": 30.8}}}]}